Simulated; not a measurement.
{"formula": "MgInCr4Se8", "space_group": "F-43m", "property": "Bader charges", "method": {"name": "r²SCAN, with Bader's analysis of the density", "program": "our DFT code", "known_error": "In our tests on over 100 crystals, our DFT code's and VASP's mean charges of an element differed by 0.01 e in the median, and by about 0.3 e at most, in perchlorates, where our DFT code's match a calculation with all the electrons."}, "notes": ["Sites are numbered by element in the order of the structure's list, and are given only where an element's atoms differ by 0.05 e or more.", "A Bader charge is not an oxidation state: in a salt it's usually smaller, and in an alloy it also counts how the atoms share the space.", "Our own script averages the atoms' charges, and gives any maximum of the density on a bond between two like atoms of a non-metal or metalloid to those atoms.", "Electrons between the atoms, as in an electride, count as an atom's unless the density has a maximum there.", "The remaining notes are on the crystal's structure and ground state.", "Without a U, r²SCAN can turn an insulating sulfide or selenide with moments into a metal, as r²SCAN did GaV₄S₈ in our tests, though most such metals had no gap in HSE06 either.", "r²SCAN can give a metal moments that are too large, or that the real one lacks, and can choose the wrong order."], "values": {"mean_charges_e": {"Mg": 1.64, "In": 1.08, "Cr": 1.26, "Se": -0.97}, "charges_of_unlike_sites_e": {"Se1": -0.86, "Se2": -1.08}, "mean_basin_volumes_Å3": {"Mg": 7.0, "In": 22.2, "Cr": 11.2, "Se": 30.3}}, "structure": {"cell": {"a": 10.819}, "sites": [["Mg", "4a", 0, 0, 0], ["In", "4c", 0.25, 0.25, 0.25], ["Cr", "16e", 0.6277, 0.6277, 0.6277], ["Se", "16e", 0.3897, 0.3897, 0.3897], ["Se", "16e", 0.8633, 0.8633, 0.8633]], "relaxed_in": "r²SCAN", "starting_structure": "a guess, made by putting other elements into another crystal's structure, and relaxing or resizing it with learned potentials"}, "ground_state": {"method": "r²SCAN", "program": "our DFT code", "energy_above_hull_meV_per_atom": 12, "magnetic_order": "ferromagnetic"}, "notes_on_the_results": {"notes": ["The remaining notes are on the crystal's structure and ground state.", "The ground state's Fermi level lies about 0.8 eV above a gap of about 0.6 eV, with 1 electron between them for every 14 atoms."]}, "run_times": {"this_property": ["Our DFT code, r²SCAN single point with Bader charges (14 atoms, 8×8×8 k-mesh, spin-polarised): 48 s on 16 vCPUs (AMD EPYC)."]}}